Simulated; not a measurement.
{"series": "Ordered monolayers: R = octyl; bare Al(111); 4.15 molecules per nm²", "what_changes": "the head", "about": "These values are gathered from the members' own records, and the series may have further members that aren't given here. A pair of members is compared in the methods that have both. The methods disagree on it if two put it in opposite orders, each by more than any stated margin, and it's otherwise too close to tell if one is within that margin. Signs are counted likewise. A percentage is null where the mean size is within the margin. Agreement between methods doesn't show that they're right.", "quantities": [{"quantity": "the energy of the equation, per molecule, in eV", "members": [{"member": "R–COOH → RCOO* + ½ H₂", "rev-vdW-DF2": -2.38, "r²SCAN+rVV10": -2.35, "optB88-vdW": -2.78, "BEEF-vdW": -2.17}, {"member": "R–C≡CH → RCC* + ½ H₂", "rev-vdW-DF2": -1.12, "r²SCAN+rVV10": -1.1, "optB88-vdW": -1.43, "BEEF-vdW": -0.77}, {"member": "R–NH₂ → RNH₂*", "rev-vdW-DF2": -1.26, "r²SCAN+rVV10": -1.26, "optB88-vdW": -1.52, "BEEF-vdW": -0.93}, {"member": "R–OH → RO* + ½ H₂", "rev-vdW-DF2": -1.72, "r²SCAN+rVV10": -1.65, "optB88-vdW": -2.07, "BEEF-vdW": -1.35}, {"member": "R–PO(OH)₂ → RPO₃* + H₂", "note": "The molecules have pulled 1 Al a cell out of the face, so they may go on to etch it.", "rev-vdW-DF2": -4.17, "r²SCAN+rVV10": -4.24, "optB88-vdW": -4.77, "BEEF-vdW": -3.88}, {"member": "R–PO(OH)₂ → RPO₃H* + ½ H₂", "rev-vdW-DF2": -3.06, "r²SCAN+rVV10": -3.06, "optB88-vdW": -3.5, "BEEF-vdW": -2.68}, {"member": "R–SH → RS* + ½ H₂", "rev-vdW-DF2": -1.79, "r²SCAN+rVV10": -1.72, "optB88-vdW": -2.08, "BEEF-vdW": -1.52}, {"member": "R–SO₃H → RSO₃* + ½ H₂", "rev-vdW-DF2": -2.75, "r²SCAN+rVV10": -2.75, "optB88-vdW": -3.19, "BEEF-vdW": -2.51}], "agreement": {"margin": 0.1, "r²SCAN+rVV10 against rev-vdW-DF2": {"on_each_member's_sign": {"agree": 8, "disagree": 0}, "on_each_pair's_order": {"agree": 27, "disagree": 0, "too_close_to_tell": 1}, "mean_difference": 0.015, "mean_absolute_difference_as_percent_of_the_mean_size": 1.4, "mean_absolute_difference_in_changes_between_members_as_percent_of_their_mean_size": 4.2}, "optB88-vdW against rev-vdW-DF2": {"on_each_member's_sign": {"agree": 8, "disagree": 0}, "on_each_pair's_order": {"agree": 26, "disagree": 0, "too_close_to_tell": 2}, "mean_difference": -0.386, "mean_absolute_difference_as_percent_of_the_mean_size": 16.9, "mean_absolute_difference_in_changes_between_members_as_percent_of_their_mean_size": 10.5}, "BEEF-vdW against rev-vdW-DF2": {"on_each_member's_sign": {"agree": 8, "disagree": 0}, "on_each_pair's_order": {"agree": 27, "disagree": 0, "too_close_to_tell": 1}, "mean_difference": 0.305, "mean_absolute_difference_as_percent_of_the_mean_size": 13.4, "mean_absolute_difference_in_changes_between_members_as_percent_of_their_mean_size": 6.2}}}, {"quantity": "the change of work function, in eV"}]}